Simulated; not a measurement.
{"material": "I4₁/amd ZrSiO₄(100) on P4mm PbTiO₃(100)", "family": "junctions of semiconductors and insulators", "design": {"substrate": "PbTiO3", "film": "ZrSiO4", "fit": 1}, "method": "One abrupt interface between two stoichiometric slabs in vacuum, at 0 K, with the film strained to the substrate. Indices are on the axes of each space group's standard setting. Each crystal was relaxed beforehand in r²SCAN+rVV10 in VASP. The learned potential PET-MAD ranked its faces and endings, and with D3 chose the arrangement, and but for magnetic metals and some other magnets set the film's thinning and inner displacements and each slab's far face, which DFT holds as they are. r²SCAN+rVV10 in our DFT code (PAW, 480 eV, dipole correction) relaxed up to 6 Å on each side of the interface, and the same atoms of each slab alone, for up to three pairs of endings. The values are those of the pair with the highest work of separation less the cost of its two cuts, which is the potential's less what the bare slabs gain in DFT. Band edges are those of the unstrained bulk crystals in HSE06, plus any spin–orbit shift from r²SCAN in VASP, lined up by the atoms' potentials in each slab's middle, and followed to the interface along any field there.", "check_against_measurements": {"summary": "The valence offsets were compared with published measurements on 103 pairs, whatever face was measured, and the conduction offsets on 40, many of them derived from measured gaps. They were 0.91 and 0.93 eV off (root mean square). Half of the valence offsets were within 0.38 eV, but 19 missed by over 1 eV, and the worst by 3.9 eV. Sorted afterwards, those with a face that is said to be made neutral by a partly filled plane, or with a warning of a field, did no better than predicting no change, and those with a gap of over 6 eV were about 1.2 eV off. The work and the dipole are unchecked. About a fifth of the library was added after this comparison: most of its magnets, ordered alloys and semimetals, every crystal of over 24 atoms, and those with Pr, Nd or a noble gas.", "properties": {"valence offset": {"bar": "missed, with a mean error in a change of 0.92 eV, against a bar of 0.35 and 1.76 for predicting no change", "least_change_taken_as_resolved": "0.95 eV"}, "conduction offset": {"bar": "missed, with a mean error in a change of 0.70 eV, against a bar of 0.35 and 1.42 for predicting no change", "least_change_taken_as_resolved": "0.95 eV"}}}, "warnings": ["Nothing tests how far the two crystals would react in time, or whether this interface could be grown. Other faces, endings or oxygen contents can give very different values."], "substrate": {"formula": "PbTiO3", "space_group": "P4mm", "lattice_lengths_A": [3.895, 3.895, 4.133], "face": "(100)", "cells_in_the_ending": 1, "outer_planes_before_relaxing": "TiO₂, PbO at 1.9 Å", "on_the_relaxed_bare_face": "each element's outermost atom lies at a depth of 0.0 Å for O, 0.2 Å for Ti and 1.8 Å for Pb", "hse06_gap_eV": 2.86, "r2scan_rvv10_gap_without_spin_orbit_coupling_eV": 2.0, "spin_orbit_coupling_included": true, "bare_ionisation_energy_eV": 6.14, "bare_electron_affinity_eV": 3.28}, "film": {"formula": "ZrSiO4", "space_group": "I4_1/amd", "lattice_lengths_A": [6.605, 6.605, 5.99], "face": "(100)", "cells_in_the_ending": 1, "outer_planes_before_relaxing": "O₂, Zr₂Si₂O₄ at 1.2 Å, O₂ at 2.4 Å", "on_the_relaxed_bare_face": "each element's outermost atom lies at a depth of 0.0 Å for O, 1.0 Å for Si and 1.2 Å for Zr", "note": "The lattice lengths are the unstrained crystal's, and the bare levels the strained film's.", "hse06_gap_eV": 6.49, "r2scan_rvv10_gap_without_spin_orbit_coupling_eV": 5.27, "spin_orbit_coupling_included": true, "bare_ionisation_energy_eV": 8.96, "bare_electron_affinity_eV": 2.47}, "fit": "2 cells of ZrSiO₄(100) on 5 of PbTiO₃(100), with [011] along [02-1], in 80.5 Å² and 269 atoms; the film is strained by +4.0% and −2.2% in the plane and −0.7% along its normal", "values": {"valence_offset_eV": -1.24, "conduction_offset_eV": 2.39, "work_of_separation_J_per_m2": 1.46, "shortest_distance_across_A": 1.89, "interface_dipole_eV": 1.58, "alignment": "straddling (type I), with the lower conduction edge in PbTiO₃ and the higher valence edge in PbTiO₃"}, "standard_errors": {}, "definitions": {"valence_offset_eV": "The film's valence edge less the substrate's.", "conduction_offset_eV": "The film's conduction edge less the substrate's.", "work_of_separation_J_per_m2": "The energy to part the interface into two relaxed slabs, with the film still strained.", "shortest_distance_across_A": "The shortest distance between an atom of the substrate and one of the film.", "interface_dipole_eV": "How far joining raises the film's levels against the substrate's, from where a common vacuum level puts them."}, "search": ["the learned potential PET-MAD, with D3's dispersion, relaxed 32 placings of 2 pairs of endings, and has a work of separation of 1.51 J/m² for this one", "PbTiO₃ ends, before relaxing and in one cell of its face, in TiO₂, PbO at 1.9 Å", "ZrSiO₄ ends, before relaxing and in one cell of its face, in O₂, Zr₂Si₂O₄ at 1.2 Å, O₂ at 2.4 Å"], "other_endings": ["in the same DFT with PbTiO₃ ending in PbO, TiO₂ at 1.9 Å, which ranks 0.71 J/m² behind: valence offset −2.30 eV, conduction offset +1.34 eV, dipole +1.53 eV and work of separation 0.76 J/m², with a bare ionisation energy of 5.13 eV for PbTiO₃ and Zr–O nearest across (its joined cell's furthest atom, of O, moved 1.22 Å; less sure, for a rearranged joined cell and the start of a reaction or of mixing)"], "bonding": "shortest distance across 1.89 Å (O–Ti, the film's atom first); contacts within 1.17 times their covalent radii and 0.7 Å of both atoms' shortest: O–Ti 5.0 per nm² at 1.89–2.44 Å, Zr–O 5.0 per nm² at 2.13–2.32 Å, Si–Ti 1.2 per nm² at 3.01 Å", "structure": {"cell_A": [[-7.791, 4.133, 0.0], [-3.895, -8.266, 0.0], [0.0, 0.0, 51.2]], "symbols": "Pb O Ti O O Pb O Ti O O Pb O Ti O O Pb O Ti O O Pb O Ti O O Pb O Ti O O Pb O Ti O O Pb O Ti O O Pb O Ti O O Pb O Ti O O Pb O Ti O O Pb O Ti O O Pb O Ti O O Pb O Ti O O Pb O Ti O O Pb O Ti O O Pb O Ti O O Pb O Ti O O Pb O Ti O O Pb O Ti O O Pb O Ti O O Pb O Ti O O Pb O Ti O O Pb O Ti O O Pb O Ti O O O O Zr Zr Si Si O O O O O O O O Zr Zr Si Si O O O O O O O O Zr Zr Si Si O O O O O O O O Zr Zr Si Si O O O O O O O O Zr Zr Si Si O O O O O O O O Zr Zr Si Si O O O O O O O O Zr Zr Si Si O O O O O O O O Zr Zr Si Si O O O O O O O O Zr Zr Si Si O O O O O O O O Zr Zr Si Si O O O O O O O O Zr Zr Si Si O O O O O O O O Zr Zr Si Si O O O O O O", "substrate_atoms": 125, "positions_from_the_learned_potential_A": [[-7.78, -4.31, 6.74], [-5.85, -1.55, 6.72], [-5.84, -1.92, 8.57], [-5.85, -3.69, 8.58], [-7.79, -1.55, 8.6], [-7.78, -4.15, 10.6], [-5.85, -1.57, 10.58], [-5.84, -1.9, 12.51], [-5.84, -3.69, 12.51], [-7.79, -1.59, 12.51], [-7.79, -4.12, 14.46], [-5.84, -1.59, 14.46], [-5.84, -1.9, 16.4], [-5.84, -3.69, 16.4], [-7.79, -1.59, 16.4], [-7.79, -4.12, 18.35], [-5.84, -1.59, 18.35], [-5.86, -1.94, 20.3], [-5.86, -3.71, 20.34], [-7.81, -1.57, 20.22], [-7.7, -4.0, 22.32], [-6.1, -1.62, 22.21], [-5.69, -1.96, 24.08], [-5.88, -3.76, 23.89], [-7.91, -1.83, 24.73], [-7.78, -0.17, 6.74], [-5.85, 2.58, 6.72], [-5.84, 2.21, 8.57], [-5.85, 0.44, 8.58], [-7.79, 2.58, 8.6], [-7.78, -0.01, 10.6], [-5.85, 2.56, 10.58], [-5.84, 2.23, 12.51], [-5.84, 0.44, 12.51], [-7.79, 2.54, 12.51], [-7.79, 0.02, 14.46], [-5.84, 2.54, 14.46], [-5.84, 2.23, 16.4], [-5.84, 0.44, 16.4], [-7.79, 2.54, 16.4], [-7.79, 0.02, 18.35], [-5.84, 2.54, 18.35], [-5.8, 2.22, 20.28], [-5.86, 0.44, 20.33], [-7.77, 2.54, 20.29], [-7.72, 0.13, 22.27], [-5.67, 2.58, 22.13], [-5.81, 2.22, 24.05], [-5.81, 0.47, 23.79], [-7.72, 2.56, 23.87], [-3.89, -4.31, 6.74], [-1.95, -1.55, 6.72], [-1.94, -1.92, 8.57], [-1.95, -3.69, 8.58], [-3.9, -1.55, 8.6], [-3.89, -4.15, 10.6], [-1.95, -1.57, 10.58], [-1.95, -1.9, 12.51], [-1.95, -3.69, 12.51], [-3.9, -1.59, 12.51], [-3.9, -4.12, 14.46], [-1.95, -1.59, 14.46], [-1.95, -1.9, 16.4], [-1.95, -3.69, 16.4], [-3.9, -1.59, 16.4], [-3.9, -4.12, 18.35], [-1.95, -1.59, 18.35], [-1.94, -1.91, 20.28], [-1.94, -3.68, 20.26], [-3.92, -1.61, 20.31], [-3.84, -4.05, 22.52], [-1.93, -1.6, 22.2], [-1.8, -1.61, 24.05], [-1.82, -3.23, 24.79], [-3.92, -1.7, 23.83], [-3.89, -0.17, 6.74], [-5.85, -5.68, 6.72], [-5.84, -6.05, 8.57], [-1.95, 0.44, 8.58], [-7.79, -5.69, 8.6], [-3.89, -0.01, 10.6], [-5.85, -5.71, 10.58], [-5.84, -6.04, 12.51], [-1.95, 0.44, 12.51], [-7.79, -5.72, 12.51], [-3.9, 0.02, 14.46], [-5.84, -5.72, 14.46], [-5.84, -6.04, 16.4], [-1.95, 0.44, 16.4], [-7.79, -5.72, 16.4], [-3.9, 0.02, 18.35], [-5.84, -5.72, 18.35], [-5.84, -6.06, 20.29], [-1.93, 0.44, 20.21], [-7.76, -5.75, 20.18], [-3.96, 0.07, 22.19], [-6.08, -6.04, 22.37], [-5.83, -6.1, 24.19], [-2.07, 0.29, 24.63], [-7.76, -5.68, 24.66], [-7.78, 3.96, 6.74], [-9.74, -1.55, 6.72], [-9.73, -1.92, 8.57], [-9.74, -3.69, 8.58], [-3.9, -5.69, 8.6], [-7.78, 4.12, 10.6], [-9.74, -1.57, 10.58], [-9.74, -1.9, 12.51], [-9.74, -3.69, 12.51], [-3.9, -5.72, 12.51], [-3.9, -8.25, 14.46], [-9.74, -1.59, 14.46], [-9.74, -1.9, 16.4], [-9.74, -3.69, 16.4], [-3.9, -5.72, 16.4], [-3.9, -8.25, 18.35], [-9.74, -1.59, 18.35], [-9.73, -1.83, 20.31], [-9.74, -3.61, 20.31], [-3.91, -5.71, 20.39], [-11.52, -4.01, 22.19], [-9.58, -1.53, 22.4], [-9.74, -2.07, 24.22], [-9.66, -3.78, 23.92], [-3.96, -5.85, 24.0], [-1.95, -3.28, 44.48], [-7.85, -1.98, 44.48], [-4.27, -7.59, 43.28], [-3.58, -3.88, 43.27], [-6.64, -4.95, 43.44], [-9.01, -2.38, 43.43], [-5.19, -5.73, 43.45], [-10.46, -1.6, 43.45], [-5.87, -3.47, 43.46], [-3.94, -1.79, 43.45], [-8.06, -2.05, 42.09], [-1.74, -3.21, 42.09], [-3.78, -7.39, 41.26], [-4.08, -4.07, 41.26], [-2.2, -3.4, 40.05], [-1.76, 0.2, 40.05], [-10.52, -2.88, 40.06], [-5.12, -4.45, 40.05], [-3.27, -1.61, 40.05], [-6.53, -3.65, 40.05], [-9.85, -1.38, 40.05], [-5.8, -5.95, 40.05], [-4.11, -4.09, 38.84], [-3.75, -7.37, 38.84], [-1.8, -3.24, 37.99], [-8.0, -2.02, 37.98], [-4.17, -7.54, 36.77], [-3.69, -3.92, 36.77], [-6.62, -4.94, 36.77], [-9.03, -2.39, 36.77], [-5.21, -5.74, 36.77], [-10.44, -1.58, 36.77], [-5.93, -3.45, 36.77], [-3.87, -1.81, 36.77], [-8.0, -2.02, 35.56], [-1.8, -3.24, 35.56], [-3.75, -7.37, 34.71], [-4.1, -4.09, 34.7], [-2.22, -3.4, 33.49], [-1.74, 0.21, 33.49], [-10.51, -2.87, 33.49], [-5.13, -4.45, 33.49], [-3.26, -1.61, 33.49], [-6.54, -3.65, 33.49], [-9.83, -1.38, 33.49], [-5.82, -5.95, 33.49], [-4.11, -4.09, 32.28], [-3.75, -7.37, 32.28], [-1.8, -3.24, 31.43], [-8.0, -2.02, 31.42], [-4.18, -7.53, 30.26], [-3.69, -3.93, 30.23], [-6.62, -4.95, 30.21], [-9.03, -2.38, 30.21], [-5.21, -5.74, 30.27], [-10.44, -1.59, 30.26], [-5.95, -3.44, 30.19], [-3.85, -1.81, 30.2], [-8.05, -1.97, 28.96], [-1.82, -3.28, 28.98], [-3.76, -7.25, 28.23], [-4.12, -4.22, 28.18], [-2.31, -3.42, 26.87], [-1.64, 0.24, 26.95], [-10.53, -2.96, 26.97], [-5.11, -4.38, 26.88], [-3.18, -1.52, 26.9], [-6.58, -3.67, 26.96], [-9.88, -1.47, 26.53], [-5.75, -5.89, 26.51], [-4.09, -3.79, 25.82], [-5.68, -1.25, 25.85], [-7.79, -5.35, 44.48], [-2.01, 0.08, 44.48], [-6.22, -1.39, 43.28], [-5.53, 2.32, 43.27], [-8.58, 1.25, 43.44], [-3.17, -0.31, 43.43], [-7.14, 0.47, 43.45], [-4.61, 0.47, 43.45], [-7.82, 2.73, 43.46], [-9.78, -3.86, 43.45], [-2.22, 0.01, 42.09], [-7.58, -5.28, 42.09], [-5.73, -1.19, 41.26], [-6.03, 2.13, 41.26], [-8.05, -5.46, 40.05], [-7.6, -1.86, 40.05], [-4.68, -0.81, 40.06], [-7.07, 1.75, 40.05], [-9.11, -3.68, 40.05], [-8.48, 2.55, 40.05], [-4.0, 0.68, 40.05], [-7.75, 0.25, 40.05], [-6.05, 2.11, 38.84], [-5.7, -1.17, 38.84], [-7.65, -5.31, 37.99], [-2.16, 0.05, 37.98], [-6.12, -1.34, 36.77], [-5.64, 2.28, 36.77], [-8.57, 1.26, 36.77], [-3.19, -0.32, 36.77], [-7.16, 0.46, 36.77], [-4.6, 0.48, 36.77], [-7.88, 2.75, 36.77], [-9.71, -3.88, 36.77], [-2.16, 0.05, 35.56], [-7.65, -5.31, 35.56], [-5.7, -1.17, 34.71], [-6.05, 2.11, 34.7], [-8.06, -5.47, 33.49], [-7.58, -1.86, 33.49], [-4.67, -0.81, 33.49], [-7.08, 1.75, 33.49], [-9.1, -3.68, 33.49], [-8.49, 2.55, 33.49], [-3.98, 0.69, 33.49], [-7.77, 0.25, 33.49], [-6.05, 2.11, 32.28], [-5.7, -1.17, 32.28], [-7.65, -5.31, 31.43], [-2.16, 0.05, 31.42], [-6.12, -1.33, 30.23], [-5.63, 2.27, 30.24], [-8.59, 1.25, 30.2], [-3.18, -0.32, 30.21], [-7.17, 0.45, 30.23], [-4.59, 0.48, 30.23], [-7.91, 2.75, 30.2], [-9.69, -3.88, 30.2], [-2.15, 0.09, 28.99], [-7.58, -5.37, 28.95], [-5.65, -1.15, 28.2], [-6.1, 2.09, 28.24], [-8.06, -5.47, 26.89], [-7.57, -1.84, 26.89], [-4.62, -0.78, 27.0], [-7.13, 1.72, 27.05], [-9.07, -3.67, 27.04], [-8.55, 2.5, 26.93], [-3.97, 0.72, 26.94], [-7.78, 0.23, 26.95], [-6.07, 2.19, 25.91], [-3.74, -7.64, 25.87]], "relaxed_positions_A": [[-7.78, -4.31, 6.74], [-5.85, -1.55, 6.72], [-5.84, -1.92, 8.57], [-5.85, -3.69, 8.58], [-7.79, -1.55, 8.6], [-7.78, -4.15, 10.6], [-5.85, -1.57, 10.58], [-5.84, -1.9, 12.51], [-5.84, -3.69, 12.51], [-7.79, -1.59, 12.51], [-7.79, -4.12, 14.46], [-5.84, -1.59, 14.46], [-5.84, -1.9, 16.4], [-5.84, -3.69, 16.4], [-7.79, -1.59, 16.4], [-7.79, -4.12, 18.35], [-5.84, -1.59, 18.35], [-5.85, -1.94, 20.29], [-5.85, -3.72, 20.35], [-7.81, -1.57, 20.23], [-7.72, -3.99, 22.3], [-6.1, -1.65, 22.23], [-5.68, -1.99, 24.09], [-5.88, -3.79, 23.9], [-7.94, -1.84, 24.75], [-7.78, -0.17, 6.74], [-5.85, 2.58, 6.72], [-5.84, 2.21, 8.57], [-5.85, 0.44, 8.58], [-7.79, 2.58, 8.6], [-7.78, -0.01, 10.6], [-5.85, 2.56, 10.58], [-5.84, 2.23, 12.51], [-5.84, 0.44, 12.51], [-7.79, 2.54, 12.51], [-7.79, 0.02, 14.46], [-5.84, 2.54, 14.46], [-5.84, 2.23, 16.4], [-5.84, 0.44, 16.4], [-7.79, 2.54, 16.4], [-7.79, 0.02, 18.35], [-5.84, 2.54, 18.35], [-5.81, 2.22, 20.27], [-5.86, 0.43, 20.34], [-7.77, 2.54, 20.3], [-7.72, 0.13, 22.29], [-5.65, 2.58, 22.13], [-5.83, 2.23, 24.05], [-5.82, 0.48, 23.79], [-7.72, 2.56, 23.86], [-3.89, -4.31, 6.74], [-1.95, -1.55, 6.72], [-1.94, -1.92, 8.57], [-1.95, -3.69, 8.58], [-3.9, -1.55, 8.6], [-3.89, -4.15, 10.6], [-1.95, -1.57, 10.58], [-1.95, -1.9, 12.51], [-1.95, -3.69, 12.51], [-3.9, -1.59, 12.51], [-3.9, -4.12, 14.46], [-1.95, -1.59, 14.46], [-1.95, -1.9, 16.4], [-1.95, -3.69, 16.4], [-3.9, -1.59, 16.4], [-3.9, -4.12, 18.35], [-1.95, -1.59, 18.35], [-1.94, -1.91, 20.28], [-1.93, -3.68, 20.27], [-3.93, -1.62, 20.32], [-3.83, -4.05, 22.49], [-1.93, -1.58, 22.2], [-1.81, -1.6, 24.06], [-1.81, -3.22, 24.81], [-3.92, -1.73, 23.84], [-3.89, -0.17, 6.74], [-5.85, -5.68, 6.72], [-5.84, -6.05, 8.57], [-1.95, 0.44, 8.58], [-7.79, -5.69, 8.6], [-3.89, -0.01, 10.6], [-5.85, -5.71, 10.58], [-5.84, -6.04, 12.51], [-1.95, 0.44, 12.51], [-7.79, -5.72, 12.51], [-3.9, 0.02, 14.46], [-5.84, -5.72, 14.46], [-5.84, -6.04, 16.4], [-1.95, 0.44, 16.4], [-7.79, -5.72, 16.4], [-3.9, 0.02, 18.35], [-5.84, -5.72, 18.35], [-5.85, -6.05, 20.27], [-1.94, 0.44, 20.22], [-7.76, -5.75, 20.19], [-3.97, 0.08, 22.2], [-6.1, -6.05, 22.37], [-5.84, -6.06, 24.18], [-2.08, 0.29, 24.66], [-7.76, -5.67, 24.68], [-7.78, 3.96, 6.74], [-9.74, -1.55, 6.72], [-9.73, -1.92, 8.57], [-9.74, -3.69, 8.58], [-3.9, -5.69, 8.6], [-7.78, 4.12, 10.6], [-9.74, -1.57, 10.58], [-9.74, -1.9, 12.51], [-9.74, -3.69, 12.51], [-3.9, -5.72, 12.51], [-3.9, -8.25, 14.46], [-9.74, -1.59, 14.46], [-9.74, -1.9, 16.4], [-9.74, -3.69, 16.4], [-3.9, -5.72, 16.4], [-3.9, -8.25, 18.35], [-9.74, -1.59, 18.35], [-9.72, -1.83, 20.3], [-9.74, -3.61, 20.31], [-3.91, -5.72, 20.41], [-11.54, -4.01, 22.17], [-9.58, -1.54, 22.4], [-9.76, -2.08, 24.21], [-9.66, -3.78, 23.91], [-3.97, -5.85, 23.99], [-1.95, -3.28, 44.48], [-7.86, -1.98, 44.49], [-4.28, -7.58, 43.28], [-3.58, -3.88, 43.28], [-6.64, -4.95, 43.44], [-9.01, -2.38, 43.44], [-5.19, -5.73, 43.46], [-10.46, -1.6, 43.46], [-5.87, -3.47, 43.46], [-3.94, -1.79, 43.46], [-8.06, -2.05, 42.1], [-1.74, -3.21, 42.1], [-3.78, -7.39, 41.27], [-4.08, -4.07, 41.27], [-2.2, -3.39, 40.06], [-1.76, 0.21, 40.06], [-10.53, -2.87, 40.06], [-5.13, -4.45, 40.06], [-3.27, -1.61, 40.05], [-6.53, -3.64, 40.05], [-9.85, -1.38, 40.06], [-5.8, -5.94, 40.06], [-4.11, -4.08, 38.85], [-3.75, -7.37, 38.85], [-1.81, -3.24, 37.99], [-8.0, -2.02, 37.99], [-4.17, -7.53, 36.78], [-3.69, -3.92, 36.78], [-6.62, -4.94, 36.78], [-9.03, -2.38, 36.78], [-5.21, -5.74, 36.78], [-10.44, -1.58, 36.78], [-5.93, -3.44, 36.78], [-3.87, -1.81, 36.78], [-8.0, -2.02, 35.57], [-1.8, -3.24, 35.57], [-3.75, -7.37, 34.71], [-4.11, -4.08, 34.71], [-2.22, -3.4, 33.5], [-1.74, 0.21, 33.5], [-10.52, -2.87, 33.5], [-5.14, -4.45, 33.5], [-3.26, -1.61, 33.5], [-6.55, -3.65, 33.5], [-9.83, -1.38, 33.5], [-5.82, -5.94, 33.5], [-4.11, -4.08, 32.29], [-3.75, -7.37, 32.29], [-1.81, -3.24, 31.43], [-8.0, -2.02, 31.43], [-4.18, -7.53, 30.26], [-3.69, -3.93, 30.23], [-6.62, -4.94, 30.21], [-9.03, -2.37, 30.22], [-5.21, -5.74, 30.28], [-10.44, -1.58, 30.27], [-5.96, -3.44, 30.2], [-3.85, -1.81, 30.21], [-8.05, -1.96, 28.97], [-1.82, -3.27, 28.99], [-3.76, -7.24, 28.24], [-4.14, -4.22, 28.2], [-2.31, -3.42, 26.87], [-1.64, 0.25, 26.94], [-10.53, -2.95, 26.99], [-5.11, -4.37, 26.9], [-3.18, -1.52, 26.91], [-6.58, -3.66, 26.96], [-9.88, -1.47, 26.57], [-5.76, -5.88, 26.53], [-4.09, -3.8, 25.82], [-5.68, -1.24, 25.85], [-7.8, -5.35, 44.48], [-2.01, 0.09, 44.49], [-6.22, -1.38, 43.28], [-5.53, 2.32, 43.28], [-8.58, 1.25, 43.44], [-3.17, -0.31, 43.44], [-7.14, 0.47, 43.46], [-4.62, 0.47, 43.46], [-7.82, 2.73, 43.46], [-9.78, -3.86, 43.46], [-2.22, 0.02, 42.1], [-7.59, -5.27, 42.1], [-5.73, -1.19, 41.27], [-6.03, 2.13, 41.27], [-8.05, -5.46, 40.06], [-7.6, -1.86, 40.06], [-4.68, -0.81, 40.06], [-7.07, 1.75, 40.06], [-9.12, -3.68, 40.05], [-8.48, 2.56, 40.05], [-4.0, 0.69, 40.06], [-7.75, 0.26, 40.06], [-6.06, 2.12, 38.85], [-5.7, -1.17, 38.85], [-7.65, -5.3, 37.99], [-2.16, 0.05, 37.99], [-6.12, -1.34, 36.78], [-5.64, 2.28, 36.78], [-8.57, 1.26, 36.78], [-3.19, -0.32, 36.78], [-7.16, 0.46, 36.78], [-4.6, 0.49, 36.78], [-7.88, 2.75, 36.78], [-9.72, -3.88, 36.78], [-2.16, 0.05, 35.57], [-7.65, -5.3, 35.57], [-5.7, -1.17, 34.71], [-6.05, 2.12, 34.71], [-8.07, -5.47, 33.5], [-7.59, -1.85, 33.5], [-4.67, -0.8, 33.5], [-7.08, 1.75, 33.5], [-9.11, -3.67, 33.5], [-8.49, 2.55, 33.5], [-3.99, 0.69, 33.5], [-7.77, 0.26, 33.5], [-6.06, 2.12, 32.29], [-5.7, -1.17, 32.29], [-7.65, -5.3, 31.43], [-2.16, 0.05, 31.43], [-6.12, -1.33, 30.23], [-5.63, 2.28, 30.24], [-8.59, 1.25, 30.21], [-3.18, -0.31, 30.21], [-7.17, 0.45, 30.24], [-4.59, 0.49, 30.24], [-7.92, 2.75, 30.22], [-9.69, -3.88, 30.21], [-2.15, 0.1, 29.0], [-7.58, -5.36, 28.96], [-5.63, -1.15, 28.21], [-6.12, 2.09, 28.26], [-8.06, -5.46, 26.88], [-7.58, -1.84, 26.89], [-4.62, -0.77, 27.0], [-7.14, 1.73, 27.05], [-9.08, -3.67, 27.05], [-8.55, 2.51, 26.95], [-3.97, 0.73, 26.94], [-7.78, 0.23, 26.96], [-6.07, 2.19, 25.92], [-3.74, -7.62, 25.87]], "largest_force_eV_per_A": 0.069}, "run_times": ["structure search with the learned potential PET-MAD and D3 (269 atoms): 940 s on 16 vCPUs (AMD EPYC).", "r²SCAN+rVV10 potentials and edges of a bulk crystal in our DFT code, 2 runs (5 to 12 atoms): 4 to 5 s each on 16 vCPUs (AMD EPYC).", "HSE06 band edges of a bulk crystal in our DFT code, 2 runs (5 to 12 atoms): 9 to 10 s each on 16 vCPUs (AMD EPYC).", "r²SCAN+rVV10 relaxation of a slab in our DFT code, 5 runs (125 to 269 atoms): 64 to 1,679 s each on 16 vCPUs (AMD EPYC, Intel Xeon).", "r²SCAN+rVV10 single point of a slab in our DFT code, 5 runs (125 to 269 atoms): 67 to 547 s each on 16 vCPUs (AMD EPYC, Intel Xeon)."]}